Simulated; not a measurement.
{"property": "energy of slip along a plane", "host": "BeTe", "host_structure": "zinc-blende", "slip": "slip by 1/6[1 1 -2] on (1 1 1), in the glide set, beside an intrinsic fault, as in twinning", "series": ["The slip by 1/6[1 1 -2] on (1 1 1), in the glide set, beside an intrinsic fault, as in twinning in zinc-blende crystals", "Slip in zinc-blende BeTe"], "definition": "It's the generalised stacking-fault energy: the excess over the perfect crystal, for each unit of area, as the crystal above a plane slips on that below. Its highest value is the unstable fault energy, and isn't a dislocation's Peierls barrier. On the straight path the atoms and the cell relax only along the normal. No atom relaxes along the vector, and the plane keeps its smallest cell, so a lower route may exist.", "method": "r²SCAN, with plane waves and PAW, in a leaning periodic cell of 14 atoms with no vacuum, and one slip plane in its 23 Å. The learned potential PET-MAD mapped 99 shifts, up to 0.8 Å to either side of the straight path. It found no route over 4% lower, and r²SCAN's top fell by under 2% when it was shaken and freed sideways. The plane waves faded out smoothly about a cutoff of 300 eV, with Gaussian smearing of 0.05 eV, and energies are taken to zero width. It was relaxed on 7×7×1 k-points, and its energy is on 12×12×1. The DFT code's search for lower electronic states ran on each final structure, and included magnetic ones. HSE06, PBEsol and LDA repeated the highest points and the end as single points on r²SCAN's structures, at 300, 300 and 300 eV. The structures were scaled by 0.991 for PBEsol and 0.982 for LDA, which brings the pure host to that functional's own volume. HSE06 took the coarser mesh, and its energies add r²SCAN's change from that to the finer one. There is no spin–orbit coupling, and no vibration or temperature. Neighbours are listed out to 2.99 Å, or to 1.22 times the nearest one's distance if that is more.", "known_errors": "The energy of slip hasn't been checked against measurements. Cells half as long again moved six curves' tops by 0.3% on average. A search on a wider grid, with about four times the points, found no lower unbroken path for any of 20 curves drawn at random.", "geometry_r2SCAN": {"vector_in_the_printed_cells_ang": [2.001, 1.155, 0.0], "its_length_ang": 2.31, "gap_between_the_atomic_planes_ang": 0.817}, "straight_path": {"highest_energy_mJ_per_m2": {"r2SCAN": 854, "HSE06": 886, "PBEsol": 926, "LDA": 969}, "agreement": "The methods agree on the sign. They span 115, or 13% of their mean size.", "its_share_of_the_vector": 0.5, "steepest_slope_r2SCAN_GPa": 12.16, "curve_r2SCAN": {"share_of_the_vector": [0.0, 0.1, 0.2, 0.3, 0.4, 0.5, 0.6, 0.7, 0.8, 0.9, 1.0], "energy_mJ_per_m2": [27.7, 169, 441, 675, 811, 854, 811, 674, 439, 166, 23.9], "restoring_stress_GPa": [0.0, 10.55, 11.73, 8.12, 3.77, 0.01, -3.79, -8.19, -11.79, -10.58, 0.0], "expansion_along_the_normal_ang": [0.04, 0.08, 0.14, 0.2, 0.24, 0.26, 0.24, 0.2, 0.13, 0.08, 0.04], "gap_on_the_mesh_eV": [2.51, 2.19, 1.72, 1.44, 1.34, 1.34, 1.4, 1.53, 1.82, 2.29, 2.62], "shortest_distance_across_the_plane_ang": ["Te–Be 2.45", "Te–Be 2.37", "Te–Be 2.33", "Te–Be 2.31", "Te–Be 2.30", "Te–Be 2.30", "Te–Be 2.30", "Te–Be 2.31", "Te–Be 2.33", "Te–Be 2.37", "Te–Be 2.45"]}, "at_the_highest_point_r2SCAN": {"on_the_coarser_mesh_mJ_per_m2": 860, "nearest_inequivalent_atoms": [{"element": "Te", "height_ang": -3.82, "neighbours_ang": "4 Be at 2.454", "bader_charge_e": -1.55}, {"element": "Be", "height_ang": -2.99, "neighbours_ang": "1 Te at 2.425, 3 Te at 2.453", "bader_charge_e": 1.56}, {"element": "Te", "height_ang": -0.56, "neighbours_ang": "2 Be at 2.296, 1 Be at 2.425", "bader_charge_e": -1.57}, {"element": "Be", "height_ang": 0.56, "neighbours_ang": "2 Te at 2.296, 1 Te at 2.400", "bader_charge_e": 1.58}, {"element": "Te", "height_ang": 2.96, "neighbours_ang": "1 Be at 2.400, 3 Be at 2.452", "bader_charge_e": -1.58}, {"element": "Be", "height_ang": 3.79, "neighbours_ang": "1 Te at 2.442, 3 Te at 2.452", "bader_charge_e": 1.56}], "cell_ang": [[4.001, 0.0, 0.0], [2.0, 3.465, 0.0], [-1.0, -0.577, 23.123]], "atoms_ang": ["Be 2.000 1.155 0.259", "Te 2.000 1.155 2.700", "Be 4.001 2.310 3.528", "Te 4.001 2.310 5.983", "Be 2.000 1.155 6.810", "Te 2.000 1.155 9.235", "Be 5.001 2.887 10.363", "Te 5.001 2.887 12.763", "Be 1.000 0.577 13.585", "Te 1.000 0.577 16.027", "Be 3.001 1.732 16.851", "Te 3.001 1.732 19.293", "Be 5.001 2.887 20.117", "Te 5.001 2.887 22.558"]}}, "energy_at_the_straight_path's_end_mJ_per_m2": {"r2SCAN": 23.9, "HSE06": 23.5, "PBEsol": 11.0, "LDA": 11.2}, "perfect_crystal_r2SCAN": {"space_group": "F-43m (216)", "unstrained_cell_to_which_the_indices_refer": {"a_ang": 5.658, "b_ang": 5.658, "c_ang": 5.658, "alpha": 90.0, "beta": 90.0, "gamma": 90.0}, "bulk_modulus_at_fixed_shape_and_sites_GPa": 59, "unstrained_gap_eV": 2.38, "atoms": [{"element": "Be", "neighbours_ang": "4 Te at 2.450", "bader_charge_e": 1.56}, {"element": "Te", "neighbours_ang": "4 Be at 2.450", "bader_charge_e": -1.56}]}, "run_times": ["r²SCAN relaxation of the perfect crystal, in the DFT code (2 atoms): 7 s on 8 vCPUs (AMD EPYC).", "a search of paths of slip on the learned potential PET-MAD (8 atoms): 24 s on 16 vCPUs (AMD EPYC).", "r²SCAN single points of the perfect crystal, in the DFT code (14 atoms): 30 s on 8 vCPUs (AMD EPYC 9755).", "r²SCAN relaxations and single points along a slip, in the DFT code, 2 runs (14 atoms): 54 to 165 s each on 16 vCPUs (AMD EPYC, Intel Xeon 6975P-C).", "HSE06 single points on r²SCAN's structures, in the DFT code (14 atoms): 234 s on 16 vCPUs (AMD EPYC 9755).", "PBEsol search for the perfect crystal's volume, in the DFT code (2 atoms): 5 s on 8 vCPUs (AMD EPYC).", "PBEsol single points on r²SCAN's structures, in the DFT code (14 atoms): 32 s on 16 vCPUs (Intel Xeon 6975P-C).", "LDA search for the perfect crystal's volume, in the DFT code (2 atoms): 4 s on 8 vCPUs (AMD EPYC).", "LDA single points on r²SCAN's structures, in the DFT code (14 atoms): 26 s on 16 vCPUs (Intel Xeon 6975P-C)."]}